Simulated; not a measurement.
{"series": "Guests on sites of Al at the antiphase boundary on (1 1 2), with a shift of 1/2[1 1 -1] in B2 NiAl", "what_changes": "the guest", "about": "These values are gathered from the members' own records, and the series may have further members that aren't given here. A pair of members is compared in the methods that have both. The methods disagree on it if two put it in opposite orders, each by more than any stated margin, and it's otherwise too close to tell if one is within that margin. Signs are counted likewise. A percentage is null where the mean size is within the margin. Agreement between methods doesn't show that they're right.", "quantities": [{"quantity": "the segregation energy on the site nearest the fault's middle, in eV", "methods_and_checks": ["Each energy is against a site far from the fault, and is negative where the fault binds the guest. r²SCAN relaxed a member in our DFT code, with plane waves and PAW, and any other functional is a single point on that structure, scaled to its own volume but for HSE06 and TASK. These segregation energies haven't been checked against measurements."], "members": [{"member": "a vacancy of Al", "note": "The guest made whole atomic planes slide, by up to 0.23 Å, which a lone guest couldn't do, so its energy there may be too low.", "r2SCAN": -0.912, "PBEsol": -0.915, "RPBE": -0.778, "r2SCAN in VASP": -0.901}, {"member": "Mg on a site of Al", "r2SCAN": -0.157, "PBEsol": -0.149, "RPBE": -0.137}, {"member": "Si on a site of Al", "r2SCAN": -0.054, "PBEsol": -0.062, "RPBE": -0.082}, {"member": "Sc on a site of Al", "r2SCAN": -0.276, "PBEsol": -0.264, "RPBE": -0.26}, {"member": "Ti on a site of Al", "r2SCAN": -0.201, "PBEsol": -0.202, "RPBE": -0.187}, {"member": "V on a site of Al", "note": "The guest's moment differs by over 1 μB between sites, so their energies are of unlike magnetic states. In PBEsol the largest moments at the main sites are 0, 0 and 0 μB, unlike r²SCAN's, so its energies are of another magnetic state.", "r2SCAN": -0.361, "PBEsol": -0.288, "RPBE": -0.276}, {"member": "Cr on a site of Al", "note": "r²SCAN gave the host's atoms moments of up to 0.24 μB, though it isn't a magnet. It tends to overstate metals' magnetism.", "r2SCAN": -0.307, "PBEsol": -0.276, "RPBE": -0.261}, {"member": "Mn on a site of Al", "note": "r²SCAN gave the host's atoms moments of up to 0.23 μB, though it isn't a magnet. It tends to overstate metals' magnetism.", "r2SCAN": -0.239, "PBEsol": -0.244, "RPBE": -0.218}, {"member": "Fe on a site of Al", "note": "r²SCAN gave the host's atoms moments of up to 0.23 μB, though it isn't a magnet. It tends to overstate metals' magnetism.", "r2SCAN": -0.301, "PBEsol": -0.389, "RPBE": -0.326}, {"member": "Co on a site of Al", "r2SCAN": -0.592, "PBEsol": -0.597, "RPBE": -0.591}, {"member": "Ni on a site of Al", "r2SCAN": -0.598, "PBEsol": -0.553, "RPBE": -0.524}, {"member": "Cu on a site of Al", "r2SCAN": -0.431, "PBEsol": -0.397, "RPBE": -0.368}, {"member": "Ga on a site of Al", "r2SCAN": -0.13, "PBEsol": -0.133, "RPBE": -0.138}, {"member": "Ge on a site of Al", "r2SCAN": -0.221, "PBEsol": -0.23, "RPBE": -0.25, "r2SCAN in VASP": -0.224}, {"member": "Zr on a site of Al", "r2SCAN": -0.432, "PBEsol": -0.415, "RPBE": -0.4}, {"member": "Nb on a site of Al", "r2SCAN": -0.454, "PBEsol": -0.447, "RPBE": -0.421}, {"member": "Mo on a site of Al", "r2SCAN": -0.717, "PBEsol": -0.678, "RPBE": -0.648}, {"member": "Ru on a site of Al", "note": "The guest made whole atomic planes slide, by up to 0.28 Å, which a lone guest couldn't do, so its energy there may be too low.", "r2SCAN": -0.971, "PBEsol": -0.874, "RPBE": -0.849}, {"member": "Pd on a site of Al", "r2SCAN": -0.74, "PBEsol": -0.665, "RPBE": -0.649}, {"member": "Hf on a site of Al", "r2SCAN": -0.327, "PBEsol": -0.32, "RPBE": -0.314}, {"member": "Ta on a site of Al", "r2SCAN": -0.33, "PBEsol": -0.332, "RPBE": -0.309}, {"member": "W on a site of Al", "r2SCAN": -0.541, "PBEsol": -0.527, "RPBE": -0.495}, {"member": "Pt on a site of Al", "note": "The guest made whole atomic planes slide, by up to 0.25 Å, which a lone guest couldn't do, so its energy there may be too low.", "r2SCAN": -0.8, "PBEsol": -0.708, "RPBE": -0.704}], "agreement": {"margin": 0.01, "all methods": {"on_each_member's_sign": {"agree": 23, "disagree": 0}, "on_each_pair's_order": {"agree": 237, "disagree": 8, "too_close_to_tell": 8}}, "PBEsol against r2SCAN": {"on_each_member's_sign": {"agree": 23, "disagree": 0}, "on_each_pair's_order": {"agree": 241, "disagree": 7, "too_close_to_tell": 5}, "mean_difference": 0.0186, "mean_absolute_difference_as_percent_of_the_mean_size": 6.7, "mean_absolute_difference_in_changes_between_members_as_percent_of_their_mean_size": 14.6}, "RPBE against r2SCAN": {"on_each_member's_sign": {"agree": 23, "disagree": 0}, "on_each_pair's_order": {"agree": 239, "disagree": 6, "too_close_to_tell": 8}, "mean_difference": 0.0394, "mean_absolute_difference_as_percent_of_the_mean_size": 10.8, "mean_absolute_difference_in_changes_between_members_as_percent_of_their_mean_size": 18.2}, "r2SCAN in VASP against r2SCAN": {"on_each_member's_sign": {"agree": 2, "disagree": 0}, "on_each_pair's_order": {"agree": 1, "disagree": 0}, "mean_difference": 0.004, "mean_absolute_difference_as_percent_of_the_mean_size": 1.2, "mean_absolute_difference_in_changes_between_members_as_percent_of_their_mean_size": 2.0}}}, {"quantity": "the segregation energy on the next site, 1.8 Å from the fault's middle, in eV", "methods_and_checks": ["Each energy is against a site far from the fault, and is negative where the fault binds the guest. r²SCAN relaxed a member in our DFT code, with plane waves and PAW, and any other functional is a single point on that structure, scaled to its own volume but for HSE06 and TASK. These segregation energies haven't been checked against measurements."], "members": [{"member": "a vacancy of Al", "note": "The guest made whole atomic planes slide, by up to 0.23 Å, which a lone guest couldn't do, so its energy there may be too low.", "r2SCAN": -0.279, "PBEsol": -0.3, "RPBE": -0.258, "r2SCAN in VASP": -0.273}, {"member": "Mg on a site of Al", "r2SCAN": -0.057, "PBEsol": -0.06, "RPBE": -0.058}, {"member": "Si on a site of Al", "r2SCAN": -0.138, "PBEsol": -0.136, "RPBE": -0.146}, {"member": "Sc on a site of Al", "r2SCAN": -0.242, "PBEsol": -0.233, "RPBE": -0.225}, {"member": "Ti on a site of Al", "r2SCAN": -0.191, "PBEsol": -0.182, "RPBE": -0.167}, {"member": "V on a site of Al", "note": "The guest's moment differs by over 1 μB between sites, so their energies are of unlike magnetic states. In PBEsol the largest moments at the main sites are 0, 0 and 0 μB, unlike r²SCAN's, so its energies are of another magnetic state.", "r2SCAN": -0.221, "PBEsol": -0.21, "RPBE": -0.194}, {"member": "Cr on a site of Al", "note": "r²SCAN gave the host's atoms moments of up to 0.24 μB, though it isn't a magnet. It tends to overstate metals' magnetism.", "r2SCAN": -0.126, "PBEsol": -0.118, "RPBE": -0.112}, {"member": "Mn on a site of Al", "note": "r²SCAN gave the host's atoms moments of up to 0.23 μB, though it isn't a magnet. It tends to overstate metals' magnetism.", "r2SCAN": -0.096, "PBEsol": -0.104, "RPBE": -0.095}, {"member": "Fe on a site of Al", "note": "r²SCAN gave the host's atoms moments of up to 0.23 μB, though it isn't a magnet. It tends to overstate metals' magnetism.", "r2SCAN": -0.138, "PBEsol": -0.154, "RPBE": -0.139}, {"member": "Co on a site of Al", "r2SCAN": -0.195, "PBEsol": -0.181, "RPBE": -0.194}, {"member": "Ni on a site of Al", "r2SCAN": -0.189, "PBEsol": -0.174, "RPBE": -0.171}, {"member": "Cu on a site of Al", "r2SCAN": -0.122, "PBEsol": -0.115, "RPBE": -0.112}, {"member": "Ga on a site of Al", "r2SCAN": -0.081, "PBEsol": -0.083, "RPBE": -0.085}, {"member": "Ge on a site of Al", "r2SCAN": -0.183, "PBEsol": -0.182, "RPBE": -0.187, "r2SCAN in VASP": -0.183}, {"member": "Zr on a site of Al", "r2SCAN": -0.417, "PBEsol": -0.401, "RPBE": -0.375}, {"member": "Nb on a site of Al", "r2SCAN": -0.388, "PBEsol": -0.376, "RPBE": -0.344}, {"member": "Mo on a site of Al", "r2SCAN": -0.442, "PBEsol": -0.423, "RPBE": -0.39}, {"member": "Ru on a site of Al", "note": "The guest made whole atomic planes slide, by up to 0.28 Å, which a lone guest couldn't do, so its energy there may be too low.", "r2SCAN": -0.437, "PBEsol": -0.398, "RPBE": -0.386}, {"member": "Pd on a site of Al", "r2SCAN": -0.296, "PBEsol": -0.267, "RPBE": -0.266}, {"member": "Hf on a site of Al", "r2SCAN": -0.339, "PBEsol": -0.332, "RPBE": -0.311}, {"member": "Ta on a site of Al", "r2SCAN": -0.327, "PBEsol": -0.321, "RPBE": -0.289}, {"member": "W on a site of Al", "r2SCAN": -0.384, "PBEsol": -0.374, "RPBE": -0.337}, {"member": "Pt on a site of Al", "note": "The guest made whole atomic planes slide, by up to 0.25 Å, which a lone guest couldn't do, so its energy there may be too low.", "r2SCAN": -0.341, "PBEsol": -0.3, "RPBE": -0.297}], "agreement": {"margin": 0.01, "all methods": {"on_each_member's_sign": {"agree": 23, "disagree": 0}, "on_each_pair's_order": {"agree": 235, "disagree": 2, "too_close_to_tell": 16}}, "PBEsol against r2SCAN": {"on_each_member's_sign": {"agree": 23, "disagree": 0}, "on_each_pair's_order": {"agree": 238, "disagree": 2, "too_close_to_tell": 13}, "mean_difference": 0.00891, "mean_absolute_difference_as_percent_of_the_mean_size": 5.4, "mean_absolute_difference_in_changes_between_members_as_percent_of_their_mean_size": 11.4}, "RPBE against r2SCAN": {"on_each_member's_sign": {"agree": 23, "disagree": 0}, "on_each_pair's_order": {"agree": 237, "disagree": 0, "too_close_to_tell": 16}, "mean_difference": 0.0213, "mean_absolute_difference_as_percent_of_the_mean_size": 9.4, "mean_absolute_difference_in_changes_between_members_as_percent_of_their_mean_size": 16.3}, "r2SCAN in VASP against r2SCAN": {"on_each_member's_sign": {"agree": 2, "disagree": 0}, "on_each_pair's_order": {"agree": 1, "disagree": 0}, "mean_difference": 0.003, "mean_absolute_difference_as_percent_of_the_mean_size": 1.3, "mean_absolute_difference_in_changes_between_members_as_percent_of_their_mean_size": 6.3}}}]}